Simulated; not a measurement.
{"material": "P-42₁m BaSe₃(100) on Fm-3m SrCl₂(111)", "family": "junctions of semiconductors and insulators", "design": {"substrate": "SrCl2", "film": "BaSe3", "fit": 1}, "method": "One abrupt interface between two stoichiometric slabs in vacuum, at 0 K, with the film strained to the substrate. Indices are on the axes of each space group's standard setting. Each crystal was relaxed beforehand in r²SCAN+rVV10 in VASP. The learned potential PET-MAD ranked its faces and endings, and with D3 chose the arrangement, and but for magnetic metals and some other magnets set the film's thinning and inner displacements and each slab's far face, which DFT holds as they are. r²SCAN+rVV10 in our DFT code (PAW, 480 eV, dipole correction) relaxed up to 6 Å on each side of the interface, and the same atoms of each slab alone, for up to three pairs of endings. The values are those of the pair with the highest work of separation less the cost of its two cuts, which is the potential's less what the bare slabs gain in DFT. Band edges are those of the unstrained bulk crystals in HSE06, plus any spin–orbit shift from r²SCAN in VASP, lined up by the atoms' potentials in each slab's middle, and followed to the interface along any field there.", "check_against_measurements": {"summary": "The valence offsets were compared with published measurements on 103 pairs, whatever face was measured, and the conduction offsets on 40, many of them derived from measured gaps. They were 0.91 and 0.93 eV off (root mean square). Half of the valence offsets were within 0.38 eV, but 19 missed by over 1 eV, and the worst by 3.9 eV. Sorted afterwards, those with a face that is said to be made neutral by a partly filled plane, or with a warning of a field, did no better than predicting no change, and those with a gap of over 6 eV were about 1.2 eV off. The work and the dipole are unchecked. About a fifth of the library was added after this comparison: most of its magnets, ordered alloys and semimetals, every crystal of over 24 atoms, and those with Pr, Nd or a noble gas.", "properties": {"valence offset": {"bar": "missed, with a mean error in a change of 0.92 eV, against a bar of 0.35 and 1.76 for predicting no change", "least_change_taken_as_resolved": "0.95 eV"}, "conduction offset": {"bar": "missed, with a mean error in a change of 0.70 eV, against a bar of 0.35 and 1.42 for predicting no change", "least_change_taken_as_resolved": "0.95 eV"}}}, "known_limit": "Our DFT code often warns that a k-mesh, which is shifted off Γ, lacks the crystal's symmetry. For 107 bulk crystals with that warning, the HSE06 gaps were within 0.1 eV of VASP's. Its effect on the slabs is untested.", "warnings": ["Nothing tests how far the two crystals would react in time, or whether this interface could be grown. Other faces, endings or oxygen contents can give very different values."], "caution": "Some of these results are doubtful; see the notes after them.", "substrate": {"formula": "SrCl2", "space_group": "Fm-3m", "lattice_lengths_A": [6.962, 6.962, 6.962], "face": "(111)", "cells_in_the_ending": 1, "outer_planes_before_relaxing": "Cl, Sr at 1.0 Å, Cl at 2.0 Å", "on_the_relaxed_bare_face": "each element's outermost atom lies at a depth of 0.0 Å for Cl and 1.1 Å for Sr", "hse06_gap_eV": 6.65, "r2scan_rvv10_gap_without_spin_orbit_coupling_eV": 5.85, "spin_orbit_coupling_included": true, "bare_ionisation_energy_eV": 7.99, "bare_electron_affinity_eV": 1.35}, "film": {"formula": "BaSe3", "space_group": "P-42_1m", "lattice_lengths_A": [7.308, 7.308, 4.229], "face": "(100)", "cells_in_the_ending": 1, "outer_planes_before_relaxing": "Se, BaSe at 1.4 Å, Se at 2.8 Å", "on_the_relaxed_bare_face": "each element's outermost atom lies at a depth of 0.0 Å for Se and 1.7 Å for Ba", "note": "The lattice lengths are the unstrained crystal's, and the bare levels the strained film's.", "hse06_gap_eV": 1.86, "r2scan_rvv10_gap_without_spin_orbit_coupling_eV": 1.33, "spin_orbit_coupling_included": true, "bare_ionisation_energy_eV": 5.93, "bare_electron_affinity_eV": 4.07}, "fit": "2 cells of BaSe₃(100) on 3 of SrCl₂(111), with [001] along [1-21], in 63.0 Å² and 101 atoms; the film is strained by +1.1% and +0.8% in the plane and −0.8% along its normal", "values": {"valence_offset_eV": 2.29, "conduction_offset_eV": -2.5, "work_of_separation_J_per_m2": 0.42, "shortest_distance_across_A": 3.02, "interface_dipole_eV": 0.23, "alignment": "straddling (type I), with the lower conduction edge in BaSe₃ and the higher valence edge in BaSe₃"}, "standard_errors": {}, "definitions": {"valence_offset_eV": "The film's valence edge less the substrate's.", "conduction_offset_eV": "The film's conduction edge less the substrate's.", "work_of_separation_J_per_m2": "The energy to part the interface into two relaxed slabs, with the film still strained.", "shortest_distance_across_A": "The shortest distance between an atom of the substrate and one of the film.", "interface_dipole_eV": "How far joining raises the film's levels against the substrate's, from where a common vacuum level puts them."}, "search": ["the learned potential PET-MAD, with D3's dispersion, relaxed 32 placings, and has a work of separation of 0.40 J/m² for this one", "SrCl₂ ends, before relaxing and in one cell of its face, in Cl, Sr at 1.0 Å, Cl at 2.0 Å", "BaSe₃ ends, before relaxing and in one cell of its face, in Se, BaSe at 1.4 Å, Se at 2.8 Å"], "other_endings": [], "bonding": "shortest distance across 3.02 Å (Ba–Cl, the film's atom first); contacts within 1.17 times their covalent radii and 0.7 Å of both atoms' shortest: Ba–Cl 3.2 per nm² at 3.02–3.28 Å, Se–Sr 3.2 per nm² at 3.22–3.24 Å", "structure": {"cell_A": [[0.0, 8.527, 0.0], [-7.384, -4.263, 0.0], [0.0, 0.0, 60.48]], "symbols": "Cl Sr Cl Cl Sr Cl Cl Sr Cl Cl Sr Cl Cl Sr Cl Cl Sr Cl Cl Sr Cl Cl Sr Cl Cl Sr Cl Cl Sr Cl Cl Sr Cl Cl Sr Cl Cl Sr Cl Cl Sr Cl Cl Sr Cl Se Ba Se Se Se Ba Se Se Se Ba Se Se Se Ba Se Se Se Ba Se Se Se Ba Se Se Se Ba Se Se Se Ba Se Se Se Ba Se Se Se Ba Se Se Se Ba Se Se Se Ba Se Se Se Ba Se Se Se Ba Se Se", "substrate_atoms": 45, "positions_from_the_learned_potential_A": [[-2.46, 1.42, 7.91], [-4.93, 2.84, 9.01], [-4.92, 0.0, 10.01], [-4.92, 2.84, 12.01], [-4.92, 0.0, 13.01], [-2.46, 1.42, 14.01], [-4.92, 0.0, 16.02], [-2.46, 1.42, 17.03], [-4.92, 2.84, 18.03], [-2.46, 1.42, 20.04], [-4.92, 2.84, 21.05], [-4.82, 0.07, 22.1], [-4.95, 3.03, 24.15], [-4.91, -0.01, 25.11], [-2.4, 1.33, 25.57], [-4.92, -2.84, 7.91], [-0.0, 2.84, 9.01], [-7.38, -4.26, 10.01], [-0.0, 2.84, 12.01], [0.0, 0.0, 13.01], [-4.92, -2.84, 14.01], [0.0, 0.0, 16.02], [-4.92, -2.84, 17.03], [-7.38, -1.42, 18.03], [-4.92, -2.84, 20.04], [-0.0, 2.84, 21.05], [-0.06, -0.02, 22.08], [-7.29, -1.27, 23.92], [-0.1, 8.39, 24.99], [-6.15, -2.47, 26.65], [-7.38, 1.42, 7.91], [-2.46, 7.1, 9.01], [-2.46, 4.26, 10.01], [-2.46, -1.42, 12.01], [-2.46, 4.26, 13.01], [-0.0, 5.68, 14.01], [-2.46, 4.26, 16.02], [0.0, 5.68, 17.03], [-2.46, 7.11, 18.03], [0.0, 5.68, 20.04], [-2.46, 7.11, 21.05], [-2.47, 4.22, 22.03], [-2.57, 6.82, 24.18], [-2.31, 4.11, 25.15], [-7.18, 1.46, 26.47], [-0.54, 7.73, 52.57], [-6.02, -2.96, 50.87], [-2.01, 0.52, 51.29], [-3.54, -0.77, 49.91], [-0.01, 7.66, 48.82], [-2.29, 1.31, 47.52], [-5.96, 2.08, 47.43], [-4.51, -0.86, 46.1], [-0.81, 7.79, 45.26], [-5.92, -2.94, 43.87], [-2.22, 0.58, 43.86], [-3.64, -0.75, 42.48], [-7.34, 3.38, 41.63], [-2.23, 1.32, 40.24], [-5.93, 2.07, 40.23], [-4.51, -0.86, 38.85], [-0.81, 7.79, 38.01], [-5.92, -2.94, 36.61], [-2.22, 0.58, 36.61], [-3.64, -0.75, 35.23], [-7.34, 3.38, 34.38], [-2.17, 1.29, 32.95], [-5.9, 2.06, 33.03], [-4.46, -0.84, 31.65], [-0.87, 7.76, 30.63], [-5.85, -2.96, 29.61], [-2.32, 0.57, 29.25], [-3.82, -0.84, 28.05], [-0.54, 3.46, 52.57], [-6.02, 1.3, 50.87], [-2.01, 4.78, 51.29], [-3.54, 3.5, 49.91], [-0.01, 3.39, 48.82], [-2.29, 5.57, 47.52], [-5.96, -2.19, 47.43], [-4.51, 3.4, 46.1], [-0.81, 3.53, 45.26], [-5.92, 1.32, 43.87], [-2.22, 4.85, 43.86], [-3.64, 3.51, 42.48], [-7.34, -0.88, 41.63], [-2.23, 5.59, 40.24], [-5.93, -2.2, 40.23], [-4.51, 3.4, 38.85], [-0.81, 3.53, 38.01], [-5.92, 1.32, 36.61], [-2.22, 4.85, 36.61], [-3.64, 3.51, 35.23], [-7.34, -0.88, 34.38], [-2.19, 5.57, 32.97], [-5.86, -2.17, 33.05], [-4.45, 3.36, 31.64], [-0.84, 3.52, 30.68], [-5.9, 1.31, 29.48], [-2.35, 4.84, 29.36], [-3.74, 3.52, 27.97]], "relaxed_positions_A": [[-2.46, 1.42, 7.91], [-4.93, 2.84, 9.01], [-4.92, 0.0, 10.01], [-4.92, 2.84, 12.01], [-4.92, 0.0, 13.01], [-2.46, 1.42, 14.01], [-4.92, 0.0, 16.02], [-2.46, 1.42, 17.03], [-4.92, 2.84, 18.03], [-2.46, 1.42, 20.04], [-4.92, 2.84, 21.05], [-4.82, 0.06, 22.09], [-4.94, 3.02, 24.15], [-4.9, -0.01, 25.11], [-2.39, 1.33, 25.57], [-4.92, -2.84, 7.91], [-0.0, 2.84, 9.01], [-7.38, -4.26, 10.01], [-0.0, 2.84, 12.01], [0.0, 0.0, 13.01], [-4.92, -2.84, 14.01], [0.0, 0.0, 16.02], [-4.92, -2.84, 17.03], [-7.38, -1.42, 18.03], [-4.92, -2.84, 20.04], [0.0, 2.84, 21.05], [-0.06, -0.02, 22.07], [-7.29, -1.26, 23.91], [-0.09, 8.39, 24.99], [-6.11, -2.48, 26.65], [-7.38, 1.42, 7.91], [-2.46, 7.1, 9.01], [-2.46, 4.26, 10.01], [-2.46, -1.42, 12.01], [-2.46, 4.26, 13.01], [0.0, 5.68, 14.01], [-2.46, 4.26, 16.02], [0.0, 5.68, 17.03], [-2.46, 7.11, 18.03], [0.0, 5.68, 20.04], [-2.46, 7.11, 21.05], [-2.47, 4.22, 22.02], [-2.57, 6.83, 24.17], [-2.3, 4.12, 25.15], [-7.18, 1.46, 26.48], [-0.53, 7.74, 52.57], [-6.0, -2.95, 50.87], [-1.99, 0.53, 51.29], [-3.52, -0.76, 49.91], [0.0, 7.67, 48.81], [-2.27, 1.32, 47.52], [-5.94, 2.09, 47.43], [-4.49, -0.85, 46.1], [-0.8, 7.8, 45.25], [-5.9, -2.93, 43.86], [-2.21, 0.59, 43.86], [-3.62, -0.74, 42.48], [-7.32, 3.4, 41.63], [-2.21, 1.34, 40.24], [-5.91, 2.08, 40.23], [-4.49, -0.85, 38.85], [-0.8, 7.8, 38.0], [-5.9, -2.93, 36.61], [-2.21, 0.59, 36.61], [-3.62, -0.74, 35.23], [-7.32, 3.4, 34.38], [-2.17, 1.31, 32.96], [-5.91, 2.04, 33.03], [-4.48, -0.85, 31.67], [-0.9, 7.78, 30.62], [-5.85, -2.95, 29.62], [-2.33, 0.6, 29.23], [-3.81, -0.85, 28.05], [-0.53, 3.48, 52.57], [-6.0, 1.31, 50.87], [-1.99, 4.8, 51.29], [-3.52, 3.51, 49.91], [0.0, 3.41, 48.81], [-2.27, 5.58, 47.52], [-5.94, -2.18, 47.43], [-4.49, 3.41, 46.1], [-0.8, 3.54, 45.25], [-5.9, 1.34, 43.86], [-2.21, 4.86, 43.86], [-3.62, 3.53, 42.48], [-7.32, -0.87, 41.63], [-2.21, 5.6, 40.24], [-5.91, -2.18, 40.23], [-4.49, 3.41, 38.85], [-0.8, 3.54, 38.0], [-5.9, 1.34, 36.61], [-2.21, 4.86, 36.61], [-3.62, 3.53, 35.23], [-7.32, -0.87, 34.38], [-2.19, 5.57, 32.98], [-5.88, -2.19, 33.05], [-4.47, 3.35, 31.65], [-0.86, 3.52, 30.66], [-5.9, 1.31, 29.5], [-2.36, 4.87, 29.34], [-3.74, 3.51, 27.97]], "largest_force_eV_per_A": 0.023}, "notes_on_the_results": {"warnings": ["The joined cell has rearranged, moving an atom of Cl in SrCl₂ by 1.4 Å, and another search could end elsewhere."]}, "run_times": ["structure search with the learned potential PET-MAD and D3 (101 atoms): 150 s on 16 vCPUs (AMD EPYC).", "r²SCAN+rVV10 potentials and edges of a bulk crystal in our DFT code, 2 runs (3 to 8 atoms): 4 to 6 s each on 16 vCPUs (AMD EPYC).", "HSE06 band edges of a bulk crystal in our DFT code, 2 runs (3 to 8 atoms): 5 to 23 s each on 16 vCPUs (AMD EPYC).", "r²SCAN+rVV10 relaxation of a slab in our DFT code, 3 runs (45 to 101 atoms): 19 to 183 s each on 16 vCPUs (AMD EPYC, Intel Xeon).", "r²SCAN+rVV10 single point of a slab in our DFT code, 3 runs (45 to 101 atoms): 41 to 421 s each on 16 vCPUs (AMD EPYC, Intel Xeon)."]}